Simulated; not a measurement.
{"title": "Diffusion of S through θ-TaN, as an interstitial", "series": ["Light impurities in θ-TaN, between the sites", "S in conducting nitrides, between the sites"], "method": "Plane-wave PAW DFT in VASP 6.6.1, in a neutral periodic cell of the ideal crystal, of fixed size, with no spin–orbit coupling. The supercells have no spin, though PBEsol tested the guest's main structures for a moment. The learned potentials PET-OMat-S 1.0 and PET-MAD-S 1.6 proposed structures and shaped the optimiser's steps, and give none of the values. r²SCAN relaxed them with quicker settings: a coarse 2×2×2 k-mesh, a smearing of 0.2 eV, a cutoff of 400 eV, and softer PAW datasets, some with fewer semicore shells. Those also gave the guest's force constants, by central differences with the host held still. Its final energies are single points at 500 eV, with the recommended or harder datasets, on a 5×5×5 mesh in the coarse mesh's density (Harris's energy), extrapolated from a smearing of 0.1 eV to none. For those each structure was given any symmetry that it had within 0.1 Å, and stretched to those datasets' lattice, which was relaxed at 800 eV. r²SCAN+rVV10, PBEsol and RPBE gave single points at those structures on the coarse mesh, stretched to each one's own lattice (for r²SCAN+rVV10 only to first order, by the pressure), and take r²SCAN's correction for the mesh and its force constants. Each relaxed its own gases and elements.", "search": "Between them the potentials found 37 forms and tried 234 paths. r²SCAN's runs on those that could matter numbered 71 for single points, 5 for relaxations and 12 for searches for saddles. Each new saddle that converged was followed down to its ends. Twenty random cases were searched again, harder and from another seed but with the same potentials. They gave no path that was over 0.02 eV (1%) lower. The guest may push out a host atom that stays near, but the crystal has no other defect. In a real film, grain boundaries are often much faster than the lattice.", "definitions": "A migration barrier is the highest saddle of the lowest path found on which the guest can travel without end in those directions, over its lowest form. Directions are on the conventional cell's three axes. The diffusivity is a lone interstitial's, from harmonic transition-state theory for each hop found, summed over the crystal's network of them. It counts only the guest's own vibrations, and leaves out the host's, tunnelling, recrossing, expansion, melting and changes of phase. The theory fails where a barrier is under a few kT, and an error of 0.1 eV is 0.75 decades at 400 °C. The activation energy and D₀ are those of the tangent to ln D against 1/kT. The permeability is the interstitials' steady flux times a film's thickness, with 1 bar of each named gas on one side and no guest on the other. It assumes a dilute solution, surfaces in equilibrium with the gases, and that no compound of the guest forms, so under a reactive gas it's only a coefficient, to be scaled down to the guest's real activity. A relaxation volume is the defect's swelling of the crystal at a fixed shape: the rise in the cell's pressure times its volume, over the bulk modulus for an even scaling of the perfect crystal. A free crystal's can differ much where the crystal is anisotropic or its atoms shift under pressure, and a small one even in sign. The strain energy is roughly what the even swelling would release, and hasn't been taken off.", "known_errors": "We found no sound measurement for this sort of guest and host, so these values are unchecked. In tests, a still finer mesh moved barriers by up to 0.04 eV (3%) in eight cases, harder datasets at 600 eV by up to 0.01 eV (1%) in six, and a self-consistent density by as much in five. The fine mesh's own correction can be 0.2 eV (about 10%), so the path that the coarse one chose may not be quite the lowest. The cell's size wasn't tested. Relaxation volumes come from the coarse mesh, and were up to 12% off for five interstitials, and probably about 20% for copper's vacancy, though one doubtful test gave 50%. A hop that seemed to lie well under the highest had only one single point, which can miss its top.", "doubts": ["Some of these results are doubtful; see the notes after them."], "host": {"name": "θ-TaN", "structure": "WC type", "space_group": "P-6m2 (187)", "r²SCAN lattice constants, Å": [2.94, 2.94, 2.888], "r²SCAN bulk modulus, under a uniform stretch with no relaxation, GPa": 361, "supercell": "128 sites, about 12 Å or more from their images", "formation energy, eV per atom": {"r²SCAN": -1.31, "r²SCAN+rVV10": -1.39, "PBEsol": -1.33, "RPBE": -0.95}, "r²SCAN mean Bader charges, e": {"Ta": 1.62, "N": -1.62}}, "traps": "In r²SCAN, the N vacancy binds this guest by 8.95 eV. In r²SCAN, the Ta vacancy binds this guest by 3.94 eV. With vacancies in equilibrium, r²SCAN has at most about 10^-28 of the guests as interstitials at 400 °C. So a measured diffusivity would be that much lower, unless the guest moves faster with vacancies, which wasn't calculated. Such traps lower the effective diffusivity, but not the steady permeation by interstitials.", "values": {"migration barrier within the (0 0 1) plane, eV": {"static": {"r²SCAN": 4.94, "r²SCAN+rVV10": 4.94, "PBEsol": 4.45, "RPBE": 4.44}, "with zero-point energies": {"r²SCAN": 4.92, "r²SCAN+rVV10": 4.91, "PBEsol": 4.43, "RPBE": 4.42}}, "migration barrier in all three dimensions, eV": {"static": {"r²SCAN": 6.15, "r²SCAN+rVV10": 6.21, "PBEsol": 6.07, "RPBE": 5.69}, "with zero-point energies": {"r²SCAN": 6.15, "r²SCAN+rVV10": 6.2, "PBEsol": 6.07, "RPBE": 5.69}}, "agreement": "r²SCAN, r²SCAN+rVV10, PBEsol and RPBE put the lowest static barrier from 4.44 to 4.94 eV, a spread of 10% of r²SCAN's value.", "diffusivity in the fastest direction": {"direction, in r²SCAN at 400 °C": "within the (0 0 1) plane", "log₁₀ D, with D in m²/s": {"100 °C": {"r²SCAN": -73.5, "r²SCAN+rVV10": -73.4, "PBEsol": -66.8, "RPBE": -66.7}, "400 °C": {"r²SCAN": -43.8, "r²SCAN+rVV10": -43.7, "PBEsol": -40.1, "RPBE": -40.0}, "800 °C": {"r²SCAN": -30.0, "r²SCAN+rVV10": -30.0, "PBEsol": -27.7, "RPBE": -27.7}}, "activation energy at 400 °C, eV": {"r²SCAN": 4.93, "r²SCAN+rVV10": 4.93, "PBEsol": 4.44, "RPBE": 4.44}, "log₁₀ D₀ at 400 °C, with D₀ in m²/s": {"r²SCAN": -6.8, "r²SCAN+rVV10": -6.8, "PBEsol": -6.9, "RPBE": -6.8}}, "diffusivity in the slowest direction": {"direction, in r²SCAN at 400 °C": "along [0 0 1]", "log₁₀ D, with D in m²/s": {"100 °C": {"r²SCAN": -90.2, "r²SCAN+rVV10": -90.9, "PBEsol": -89.1, "RPBE": -84.0}, "400 °C": {"r²SCAN": -53.1, "r²SCAN+rVV10": -53.5, "PBEsol": -52.5, "RPBE": -49.7}, "800 °C": {"r²SCAN": -35.9, "r²SCAN+rVV10": -36.2, "PBEsol": -35.5, "RPBE": -33.8}}, "activation energy at 400 °C, eV": {"r²SCAN": 6.16, "r²SCAN+rVV10": 6.21, "PBEsol": 6.07, "RPBE": 5.7}, "log₁₀ D₀ at 400 °C, with D₀ in m²/s": {"r²SCAN": -7.0, "r²SCAN+rVV10": -7.0, "PBEsol": -7.0, "RPBE": -7.0}}, "log₁₀ of the permeability in the fastest direction, in atoms m⁻¹ s⁻¹": {"under S₂": {"100 °C": {"r²SCAN": -133.1, "r²SCAN+rVV10": -131.8, "PBEsol": -122.6, "RPBE": -124.6}, "400 °C": {"r²SCAN": -66.1, "r²SCAN+rVV10": -65.4, "PBEsol": -60.3, "RPBE": -61.4}, "800 °C": {"r²SCAN": -35.1, "r²SCAN+rVV10": -34.6, "PBEsol": -31.4, "RPBE": -32.1}}, "under H₂S and H₂": {"100 °C": {"r²SCAN": -141.1, "r²SCAN+rVV10": -139.7, "PBEsol": -132.6, "RPBE": -131.9}, "400 °C": {"r²SCAN": -69.5, "r²SCAN+rVV10": -68.7, "PBEsol": -64.8, "RPBE": -64.5}, "800 °C": {"r²SCAN": -36.2, "r²SCAN+rVV10": -35.7, "PBEsol": -33.3, "RPBE": -33.1}}}}, "the lowest form, in r²SCAN": {"form": "The guest is on a site of N, 0.08 Å from its centre. An atom of N (2.3 Å from the guest) lies off the sites, or shares one.", "guest's nearest atoms' distances, Å": {"Ta": [2.27, 2.32, 2.33, 2.33, 2.44, 2.44], "N": [2.3, 2.88, 2.91, 2.91]}, "guest's Bader charge, e": -1.17, "guest's Bader volume, Å³": 13.4, "quanta of the guest's vibrations, meV": [57, 62, 64], "relaxation volume, Å³": 20.0, "strain energy of the fixed cell, eV": 0.32, "atoms around the guest (x y z from it, Å)": "Ta 1.50 0.87 1.47; N -1.50 -0.87 -1.51; Ta 1.48 0.86 -1.57; Ta -0.06 -1.83 1.45; Ta -1.61 0.86 1.45; Ta 0.05 -1.89 -1.54; Ta -1.61 0.99 -1.54; N -0.06 -0.03 2.88; N 2.91 -0.02 -0.05; N 1.44 2.53 -0.05; N 1.45 -2.63 -0.03; N -1.55 2.56 -0.03; N 0.06 0.04 -3.07; N -3.11 0.04 0.05; N -1.52 -2.71 0.05"}, "the highest saddle for travel within the (0 0 1) plane, in r²SCAN": {"on a hop in which": "the guest moves 0.83 Å", "form": "The guest lies 1.38 Å from the nearest site, which is one of N.", "guest's nearest atoms' distances, Å": {"N": [1.86, 2.25, 2.25], "Ta": [2.15, 2.15, 2.38]}, "guest's Bader charge, e": -0.84, "guest's Bader volume, Å³": 11.4, "quanta of the guest's vibrations across the path, meV": [58, 79], "relaxation volume, Å³": 19.9, "strain energy of the fixed cell, eV": 0.32, "atoms around the guest (x y z from it, Å)": "N -1.49 0.86 -0.69; Ta -1.24 -1.31 1.17; Ta 0.51 1.73 1.17; N 2.08 0.77 -0.39; N 0.38 -2.18 -0.39; Ta 1.85 -1.07 1.05; Ta -1.21 -1.04 -1.83; Ta 0.30 1.57 -1.83; Ta 1.80 -1.04 -1.80; N -1.15 0.67 2.55; Ta -2.59 1.49 1.04; N 1.84 0.68 2.54; N 0.33 -1.93 2.54; N -2.63 -1.93 -0.38; N 0.35 3.24 -0.38"}, "the highest saddle for travel in all three dimensions, in r²SCAN": {"on a hop in which": "the guest moves 2.21 Å", "form": "The guest lies 1.7 Å from the nearest site, which is one of Ta.", "guest's nearest atoms' distances, Å": {"Ta": [2.08, 2.08, 2.08], "N": [2.42, 2.42, 2.42, 2.42, 2.42, 2.42]}, "guest's Bader charge, e": -0.66, "guest's Bader volume, Å³": 11.4, "quanta of the guest's vibrations across the path, meV": [89, 89], "relaxation volume, Å³": 24.7, "strain energy of the fixed cell, eV": 0.49, "atoms around the guest (x y z from it, Å)": "Ta -1.80 -1.04 0.00; Ta 0.00 2.08 0.00; Ta 1.80 -1.04 0.00; N 1.61 0.93 -1.56; N 1.61 0.93 1.56; N 0.00 -1.86 -1.56; N 0.00 -1.86 1.56; N -1.61 0.93 -1.56; N -1.61 0.93 1.56; Ta -1.48 -0.85 -2.89; Ta -1.48 -0.85 2.89; Ta 0.00 1.70 -2.89; Ta 0.00 1.70 2.89; Ta 1.48 -0.85 -2.89; Ta 1.48 -0.85 2.89; Ta 0.00 -3.41 0.00; Ta -2.95 1.70 0.00; Ta 2.95 1.70 0.00"}, "path": {"about": "These hops can be repeated without end, with any steps between forms that differ by under 0.35 Å, which are taken to have no barrier and aren't listed. Energies here are r²SCAN's with the quicker settings, which can be 0.1 eV or more off, over form A, which is the lowest. A form with no energy wasn't fully relaxed in DFT, and its shape may be a learned potential's.", "forms": {"A": {"energy, eV": 0.0, "form": "The guest is on a site of N, 0.08 Å from its centre. An atom of N (2.3 Å from the guest) lies off the sites, or shares one.", "guest's nearest atoms' distances, Å": {"Ta": [2.27, 2.32, 2.33, 2.33, 2.44, 2.44], "N": [2.3, 2.88, 2.91, 2.91]}}, "B": {"energy, eV": null, "form": "The guest lies 0.74 Å from the nearest site, which is one of N. Site with no atom of its own within 0.7 Å: N (0.7 Å from the guest). An atom of N (1.6 Å from the guest) lies off the sites, or shares one.", "guest's nearest atoms' distances, Å": {"N": [1.55]}}, "C": {"energy, eV": null, "form": "The guest lies 0.88 Å from the nearest site, which is one of N. Site with no atom of its own within 0.7 Å: N (0.9 Å from the guest). An atom of N (1.6 Å from the guest) lies off the sites, or shares one.", "guest's nearest atoms' distances, Å": {"N": [1.58]}}, "D": {"energy, eV": 4.54, "form": "The guest lies 0.95 Å from the nearest site, which is one of N.", "guest's nearest atoms' distances, Å": {"N": [1.57]}}, "E": {"energy, eV": 4.55, "form": "The guest lies 1.69 Å from the nearest site, which is one of N.", "guest's nearest atoms' distances, Å": {"N": [2.09, 2.14, 2.14], "Ta": [2.2, 2.2, 2.21, 2.44, 2.44, 2.59]}}}, "hops": [{"from": "A", "to": "B", "top, eV": null, "note": "No saddle was shown to join these forms. The path is a learned potential's or a straight one, which DFT checked only by single points."}, {"from": "B", "to": "C", "top, eV": null, "note": "No saddle was shown to join these forms. The path is a learned potential's or a straight one, which DFT checked only by single points."}, {"from": "D", "to": "E", "in which": "the guest moves 0.83 Å", "top, eV": 4.88}, {"from": "E", "to": "D", "in which": "the guest moves 0.83 Å", "top, eV": 4.88}, {"from": "C", "to": "B", "top, eV": null, "note": "No saddle was shown to join these forms. The path is a learned potential's or a straight one, which DFT checked only by single points."}, {"from": "B", "to": "A", "top, eV": null, "note": "No saddle was shown to join these forms. The path is a learned potential's or a straight one, which DFT checked only by single points."}]}, "notes_on_the_results": {"doubts": ["The fixed cell holds 0.32 eV of strain with the lowest interstitial, and in a larger one its energy would probably be lower by half of that or more.", "The fixed cell holds 0.32 eV of strain with the highest saddle, and in a larger one its energy would probably be lower by half of that or more.", "The fixed cell holds 0.49 eV of strain with the highest saddle of a further direction, and in a larger one its energy would probably be lower by half of that or more.", "So high a barrier has many rival paths, and may be too high."]}, "run_times": ["a perfect crystal, relaxed in r²SCAN in VASP, 3 runs (1 to 2 atoms): 60 to 240 s each on 32 vCPUs (AMD EPYC, Intel Xeon).", "a perfect crystal, relaxed in PBEsol in VASP, 2 runs (1 to 2 atoms): 65 to 66 s each on 32 vCPUs (AMD EPYC, Intel Xeon).", "a perfect crystal, relaxed in RPBE in VASP, 2 runs (1 to 2 atoms): 53 to 106 s each on 32 vCPUs (AMD EPYC).", "a perfect crystal, relaxed in r²SCAN+rVV10 in VASP, 2 runs (1 to 2 atoms): 73 to 127 s each on 32 vCPUs (AMD EPYC).", "a reference gas, relaxed in r²SCAN in VASP, with its vibrations, 4 runs (2 to 3 atoms): 197 to 384 s each on 16 vCPUs (AMD EPYC).", "a reference gas, relaxed in PBEsol in VASP, with its vibrations, 4 runs (2 to 3 atoms): 131 to 232 s each on 16 vCPUs (AMD EPYC).", "a reference gas, relaxed in RPBE in VASP, with its vibrations, 4 runs (2 to 3 atoms): 90 to 222 s each on 16 vCPUs (AMD EPYC, Intel Xeon).", "a reference gas, relaxed in r²SCAN+rVV10 in VASP, with its vibrations, 4 runs (2 to 3 atoms): 550 to 1,448 s each on 16 vCPUs (AMD EPYC, Intel Xeon).", "single points in r²SCAN and r²SCAN+rVV10 in VASP, with Bader charges by critic2, and r²SCAN's levels on the fine mesh, 6 runs (128 to 129 atoms): 2,644 to 7,816 s each on 32 vCPUs (AMD EPYC).", "a PBEsol single point in VASP, on the coarse mesh, 6 runs (128 to 129 atoms): 571 to 804 s each on 16 vCPUs (AMD EPYC, Intel Xeon).", "a RPBE single point in VASP, on the coarse mesh, 6 runs (128 to 129 atoms): 721 to 1,058 s each on 16 vCPUs (AMD EPYC, Intel Xeon).", "a search for forms and paths with the learned potential PET-OMat-S 1.0, which only proposes structures (129 atoms): 2,159 s on 8 vCPUs (AMD EPYC).", "a search for forms and paths with the learned potential PET-MAD-S 1.6, which only proposes structures (129 atoms): 3,236 s on 8 vCPUs (AMD EPYC).", "the choice of the next runs, with any further paths from the learned potential PET-OMat-S 1.0, 14 runs: 2 to 947 s each on 4 vCPUs (AMD EPYC, Intel Xeon).", "a r²SCAN single point in VASP, to screen a proposed structure, 71 runs (129 atoms): 483 to 1,492 s each on 16 vCPUs (AMD EPYC, Intel Xeon).", "a r²SCAN relaxation in VASP, with the guest's force constants, 5 runs (129 atoms): 2,103 to 5,495 s each on 32 vCPUs (AMD EPYC, Intel Xeon).", "a r²SCAN search for a saddle in VASP, with the guest's force constants and a descent to its ends, 9 runs (129 atoms): 2,106 to 8,549 s each on 32 vCPUs (AMD EPYC, Intel Xeon).", "a r²SCAN search for a saddle in VASP, from an elastic band, with the guest's force constants and a descent to its ends, 3 runs (129 atoms): 8,072 to 12,314 s each on 32 vCPUs (AMD EPYC, Intel Xeon).", "PBEsol single points in VASP, with and without spin, 2 runs (129 atoms): 1,485 to 2,059 s each on 16 vCPUs (AMD EPYC, Intel Xeon)."]}